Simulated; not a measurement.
{"formula": "CaYPd2P2", "space_group": "P-3m1", "property": "plasma frequency and Fermi velocity", "method": {"name": "r²SCAN", "program": "The DFT code and BoltzTraP2 26.3.1", "known_error": "In our tests on 28 metals, its plasma frequencies missed the measured ones by 13% in the median and were mostly too high, most of all in the magnets Fe and FeSn, at 1.7 and 2.6 times the measured."}, "notes": ["BoltzTraP2 interpolated the bands from 564 irreducible k-points. The sums over the Fermi surface are at 300 K, without spin–orbit coupling. The plasma frequency is Drude's, unscreened. All electrons are taken to have one mean free path λ, which isn't calculated. Correlations that make electrons heavier are left out."], "values": {"plasma_frequency_eV": 4.03, "rms_fermi_velocity_1e5_m_per_s": 7.78, "resistivity_times_mean_free_path_1e-16_ohm_m2": 23.9, "lowest_plasma_frequency_eV": 0.65, "highest_plasma_frequency_eV": 4.91, "resistivity_times_mean_free_path_along_best_axis_1e-16_ohm_m2": 16.1, "resistivity_times_mean_free_path_along_worst_axis_1e-16_ohm_m2": 964}, "structure": {"cell": {"a": 4.111, "c": 7.912}, "sites": [["Ca", "1a", 0, 0, 0], ["Y", "1b", 0, 0, 0.5], ["Pd", "2d", "1/3", "2/3", 0.2547], ["P", "2d", "1/3", "2/3", 0.7379]], "relaxed_in": "r²SCAN", "starting_structure": "a guess, made by putting other elements into a structure that a learned potential had relaxed, and scaling its cell"}, "ground_state": {"method": "r²SCAN", "program": "dft", "energy_above_hull_meV_per_atom": 0, "magnetic_order": "none"}, "notes_on_the_results": {"notes": ["The plasma frequency is 4.91 eV in the ab plane and 0.65 along c, with a root mean square of 4.03. On their own k-mesh, these sums have 0.20 states per eV and atom at the Fermi level.", "The resistivity times λ is 16.1 × 10⁻¹⁶ Ω m² in the ab plane and 964 along c, with a harmonic mean of 23.9."]}, "run_times": {"this_property": ["r²SCAN single point with band energies, 2 runs (6 atoms, 450 k-points): 13 s (bands at 84 k-points) and 20 s (bands at 214 k-points) on 4 vCPUs (AMD EPYC).", "r²SCAN single point with band energies, 3 runs (6 atoms, 450 k-points): from 9 s (bands at 564 k-points) to 10 s (bands at 320 k-points) on 16 vCPUs (AMD EPYC), summing to 29 s.", "BoltzTraP2, band interpolation and Boltzmann transport, 3 runs (6 atoms, 4 bands): from 5 s (214 irreducible k-points) to 11 s (564 irreducible k-points) on 4 vCPUs (AMD EPYC), summing to 22 s.", "Together these used 11 vCPU-minutes."]}}